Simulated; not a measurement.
{"material": "P3₁21 Te(10-10) on R-3m NaTmS₂(10-14)", "family": "junctions of semiconductors and insulators", "design": {"substrate": "NaTmS2", "film": "Te", "fit": 1}, "method": "One abrupt interface between two stoichiometric slabs in vacuum, at 0 K, with the film strained to the substrate. Indices are on the axes of each space group's standard setting. Each crystal was relaxed beforehand in r²SCAN+rVV10 in VASP. The learned potential PET-MAD ranked its faces and endings, and with D3 chose the arrangement, and but for magnetic metals and some other magnets set the film's thinning and inner displacements and each slab's far face, which DFT holds as they are. r²SCAN+rVV10 in our DFT code (PAW, 480 eV, dipole correction) relaxed up to 6 Å on each side of the interface, and the same atoms of each slab alone, for up to three pairs of endings. The values are those of the pair with the highest work of separation less the cost of its two cuts, which is the potential's less what the bare slabs gain in DFT. Band edges are those of the unstrained bulk crystals in HSE06, plus any spin–orbit shift from r²SCAN in VASP, lined up by the atoms' potentials in each slab's middle, and followed to the interface along any field there.", "check_against_measurements": {"summary": "The valence offsets were compared with published measurements on 103 pairs, whatever face was measured, and the conduction offsets on 40, many of them derived from measured gaps. They were 0.91 and 0.93 eV off (root mean square). Half of the valence offsets were within 0.38 eV, but 19 missed by over 1 eV, and the worst by 3.9 eV. Sorted afterwards, those with a face that is said to be made neutral by a partly filled plane, or with a warning of a field, did no better than predicting no change, and those with a gap of over 6 eV were about 1.2 eV off. The work and the dipole are unchecked. About a fifth of the library was added after this comparison: most of its magnets, ordered alloys and semimetals, every crystal of over 24 atoms, and those with Pr, Nd or a noble gas.", "properties": {"valence offset": {"bar": "missed, with a mean error in a change of 0.92 eV, against a bar of 0.35 and 1.76 for predicting no change", "least_change_taken_as_resolved": "0.95 eV"}, "conduction offset": {"bar": "missed, with a mean error in a change of 0.70 eV, against a bar of 0.35 and 1.42 for predicting no change", "least_change_taken_as_resolved": "0.95 eV"}}}, "known_limit": "Where our DFT code holds a lanthanide's 4f shell in the core, it uses pslibrary's PAW files with an added f projector. That projector was set by agreement with VASP, so a repeat in VASP isn't wholly independent.", "warnings": ["The 4f electrons of Tm are held in the core, as for a trivalent atom, by pslibrary's PAW files with an added f projector that was set by agreement with VASP.", "Nothing tests how far the two crystals would react in time, or whether this interface could be grown. Other faces, endings or oxygen contents can give very different values."], "substrate": {"formula": "NaTmS2", "space_group": "R-3m", "lattice_lengths_A": [3.896, 3.896, 19.649], "face": "(10-14)", "cells_in_the_ending": 1, "outer_planes_before_relaxing": "NaTmS₂, NaTmS₂ at 2.9 Å", "on_the_relaxed_bare_face": "each element's outermost atom lies at a depth of 0.0 Å for S, 0.1 Å for Na and 0.3 Å for Tm", "hse06_gap_eV": 3.17, "r2scan_rvv10_gap_without_spin_orbit_coupling_eV": 2.67, "spin_orbit_coupling_included": true, "bare_ionisation_energy_eV": 5.76, "bare_electron_affinity_eV": 2.6}, "film": {"formula": "Te", "space_group": "P3_121", "lattice_lengths_A": [4.467, 4.467, 5.95], "face": "(10-10)", "cells_in_the_ending": 1, "outer_planes_before_relaxing": "Te, Te at 1.0 Å, Te at 2.1 Å", "note": "The lattice lengths are the unstrained crystal's, and the bare levels the strained film's.", "hse06_gap_eV": 0.41, "r2scan_rvv10_gap_without_spin_orbit_coupling_eV": 0.34, "spin_orbit_coupling_included": true, "bare_ionisation_energy_eV": 4.67, "bare_electron_affinity_eV": 4.26}, "fit": "6 cells of Te(10-10) on 5 of NaTmS₂(10-14), with [1-210] along [3-2-1-1], in 154.8 Å² and 248 atoms; the film is strained by −0.5% and −2.4% in the plane and +2.4% along its normal", "values": {"valence_offset_eV": 1.17, "conduction_offset_eV": -1.59, "work_of_separation_J_per_m2": 0.32, "shortest_distance_across_A": 3.13, "interface_dipole_eV": 0.07, "alignment": "straddling (type I), with the lower conduction edge in Te and the higher valence edge in Te"}, "standard_errors": {}, "definitions": {"valence_offset_eV": "The film's valence edge less the substrate's.", "conduction_offset_eV": "The film's conduction edge less the substrate's.", "work_of_separation_J_per_m2": "The energy to part the interface into two relaxed slabs, with the film still strained.", "shortest_distance_across_A": "The shortest distance between an atom of the substrate and one of the film.", "interface_dipole_eV": "How far joining raises the film's levels against the substrate's, from where a common vacuum level puts them."}, "search": ["the learned potential PET-MAD, with D3's dispersion, relaxed 32 placings, and has a work of separation of 0.36 J/m² for this one", "NaTmS₂ ends, before relaxing and in one cell of its face, in NaTmS₂, NaTmS₂ at 2.9 Å", "Te ends, before relaxing and in one cell of its face, in Te, Te at 1.0 Å, Te at 2.1 Å", "Te is chiral, and the search may have laid it in either hand", "the potential has no spin, and was given Y in place of Tm"], "other_endings": [], "bonding": "shortest distance across 3.13 Å (Te–S, the film's atom first); contacts within 1.17 times their covalent radii and 0.7 Å of both atoms' shortest: Te–Tm 1.9 per nm² at 3.24–3.51 Å, Te–Na 0.6 per nm² at 3.47 Å", "structure": {"cell_A": [[3.896, 7.946, 0.0], [-15.584, 7.946, 0.0], [0.0, 0.0, 56.0]], "symbols": "S Na Tm S S Na Tm S S Na Tm S S Na Tm S S Na Tm S S Na Tm S S Na Tm S S Na Tm S S Na Tm S S Na Tm S S Na Tm S S Na Tm S S Na Tm S S Na Tm S S Na Tm S S Na Tm S S Na Tm S S Na Tm S S Na Tm S S Na Tm S S Na Tm S S Na Tm S S Na Tm S S Na Tm S S Na Tm S S Na Tm S S Na Tm S S Na Tm S S Na Tm S S Na Tm S S Na Tm S S Na Tm S S Na Tm S S Na Tm S S Na Tm S Te Te Te Te Te Te Te Te Te Te Te Te Te Te Te Te Te Te Te Te Te Te Te Te Te Te Te Te Te Te Te Te Te Te Te Te Te Te Te Te Te Te Te Te Te Te Te Te Te Te Te Te Te Te Te Te Te Te Te Te Te Te Te Te Te Te Te Te Te Te Te Te Te Te Te Te Te Te Te Te Te Te Te Te Te Te Te Te Te Te Te Te Te Te Te Te Te Te Te Te Te Te Te Te Te Te Te Te", "substrate_atoms": 140, "positions_from_the_learned_potential_A": [[-9.74, 14.39, 6.98], [-11.69, 12.32, 7.11], [-11.69, 8.22, 7.28], [-9.74, 10.15, 7.19], [-11.69, 8.38, 9.93], [-9.74, 14.24, 9.92], [-9.74, 10.31, 9.92], [-7.79, 12.18, 10.02], [-9.74, 10.36, 12.69], [-11.69, 8.25, 12.78], [-11.69, 12.22, 12.78], [-9.74, 14.09, 12.86], [-11.69, 12.27, 15.47], [-9.74, 10.16, 15.56], [-9.74, 14.13, 15.56], [-7.79, 8.05, 15.64], [-9.74, 14.18, 18.26], [-11.69, 12.07, 18.34], [-11.69, 8.1, 18.34], [-9.74, 9.96, 18.42], [-11.68, 8.13, 21.09], [-9.74, 14.02, 21.17], [-9.74, 10.03, 21.18], [-7.78, 11.94, 21.2], [-9.73, 10.16, 23.89], [-11.68, 7.98, 23.99], [-11.71, 12.07, 23.94], [-9.76, 13.91, 24.05], [-9.74, 6.44, 6.98], [-7.79, 12.32, 7.11], [-7.79, 8.22, 7.28], [-5.84, 10.15, 7.19], [-7.79, 8.38, 9.93], [-9.74, 6.29, 9.92], [-5.84, 10.31, 9.92], [-7.79, 4.24, 10.02], [-5.84, 10.36, 12.69], [-7.79, 8.25, 12.78], [-7.79, 12.22, 12.78], [-9.74, 6.14, 12.86], [-7.79, 12.27, 15.47], [-5.84, 10.16, 15.56], [-9.74, 6.19, 15.56], [-3.9, 8.05, 15.64], [-9.74, 6.23, 18.26], [-7.79, 12.07, 18.34], [-7.79, 8.1, 18.34], [-5.84, 9.96, 18.42], [-7.8, 8.14, 21.09], [-9.74, 6.08, 21.21], [-5.84, 10.01, 21.19], [-7.8, 3.98, 21.22], [-5.84, 10.13, 23.93], [-7.82, 8.0, 24.0], [-7.79, 12.07, 23.89], [-9.74, 5.92, 24.12], [-5.84, 6.44, 6.98], [-7.79, 4.38, 7.11], [-3.9, 8.22, 7.28], [-1.95, 10.15, 7.19], [-3.9, 8.38, 9.93], [-5.84, 6.29, 9.92], [-1.95, 10.31, 9.92], [-3.9, 4.24, 10.02], [-1.95, 10.36, 12.69], [-3.9, 8.25, 12.78], [-7.79, 4.28, 12.78], [-5.84, 6.14, 12.86], [-7.79, 4.32, 15.47], [-1.95, 10.16, 15.56], [-5.84, 6.19, 15.56], [-0.0, 8.05, 15.64], [-5.84, 6.23, 18.26], [-7.79, 4.13, 18.34], [-3.9, 8.1, 18.34], [-1.95, 9.96, 18.42], [-3.89, 8.13, 21.1], [-5.85, 6.07, 21.13], [-1.94, 10.03, 21.18], [-3.89, 4.0, 21.23], [-1.9, 10.15, 23.9], [-3.87, 8.01, 24.03], [-7.8, 4.12, 23.9], [-5.88, 5.96, 23.92], [1.95, 6.44, 6.98], [0.0, 4.38, 7.11], [0.0, 0.28, 7.28], [-13.64, 10.15, 7.19], [0.0, 0.43, 9.93], [1.95, 6.29, 9.92], [-13.64, 10.31, 9.92], [-11.69, 12.18, 10.02], [-13.64, 10.36, 12.69], [0.0, 0.3, 12.78], [0.0, 4.28, 12.78], [1.95, 6.14, 12.86], [0.0, 4.32, 15.47], [-13.64, 10.16, 15.56], [1.95, 6.19, 15.56], [-11.69, 8.05, 15.64], [1.95, 6.23, 18.26], [0.0, 4.13, 18.34], [0.0, 0.15, 18.34], [-13.64, 9.96, 18.42], [0.0, 0.19, 21.09], [1.94, 6.06, 21.19], [-13.64, 10.02, 21.2], [-11.69, 11.93, 21.24], [-13.62, 10.12, 23.94], [-0.03, 0.04, 24.02], [-0.0, 4.08, 23.91], [1.93, 5.9, 24.05], [-1.95, 6.44, 6.98], [-3.89, 4.38, 7.11], [0.0, 8.22, 7.28], [-1.95, 2.21, 7.19], [0.0, 8.38, 9.93], [-1.95, 6.29, 9.92], [-1.95, 2.36, 9.92], [-0.0, 4.24, 10.02], [-1.95, 2.41, 12.69], [0.0, 8.25, 12.78], [-3.9, 4.28, 12.78], [-1.95, 6.14, 12.86], [-3.9, 4.32, 15.47], [-1.95, 2.22, 15.56], [-1.95, 6.19, 15.56], [-0.0, 0.11, 15.64], [-1.95, 6.23, 18.26], [-3.9, 4.13, 18.34], [-0.0, 8.1, 18.34], [-1.95, 2.02, 18.42], [-0.0, 8.13, 21.09], [-1.94, 6.07, 21.23], [-1.95, 2.07, 21.19], [-0.01, 3.97, 21.21], [-1.98, 2.18, 23.91], [-0.01, 7.96, 24.02], [-3.9, 4.13, 23.92], [-1.95, 5.9, 24.2], [-10.26, 6.31, 49.02], [-5.33, 11.85, 48.08], [-6.7, 4.61, 46.94], [-7.09, 12.35, 44.97], [-8.04, 5.93, 43.94], [-3.56, 10.63, 42.88], [-9.95, 6.42, 41.01], [-5.12, 11.89, 39.98], [-6.48, 4.67, 38.92], [-7.03, 12.38, 37.05], [-8.04, 5.93, 36.02], [-3.56, 10.63, 34.96], [-9.95, 6.42, 33.09], [-5.12, 11.89, 32.06], [-6.47, 4.7, 31.04], [-6.95, 12.22, 29.0], [-7.87, 5.77, 27.92], [-3.61, 10.25, 26.79], [-5.07, 3.66, 49.02], [-0.14, 9.2, 48.08], [-1.51, 1.96, 46.94], [-1.9, 9.7, 44.97], [-2.85, 3.28, 43.94], [1.64, 7.98, 42.88], [-4.76, 3.77, 41.01], [0.08, 9.24, 39.98], [-1.28, 2.02, 38.92], [-1.83, 9.73, 37.05], [-2.85, 3.28, 36.02], [1.64, 7.98, 34.96], [-4.76, 3.77, 33.09], [0.08, 9.24, 32.06], [-1.27, 1.97, 30.99], [-1.72, 9.92, 28.9], [-2.68, 3.44, 27.97], [1.88, 8.19, 27.07], [0.13, 1.01, 49.02], [-10.53, 14.5, 48.08], [-11.9, 7.26, 46.94], [3.3, 7.05, 44.97], [-13.24, 8.58, 43.94], [-8.75, 13.28, 42.88], [0.44, 1.12, 41.01], [-10.31, 14.54, 39.98], [-11.67, 7.32, 38.92], [3.36, 7.08, 37.05], [-13.24, 8.58, 36.02], [-8.75, 13.28, 34.96], [0.44, 1.12, 33.09], [-10.31, 14.54, 32.06], [-11.68, 7.25, 30.99], [-12.09, 14.83, 28.91], [-13.11, 8.49, 27.91], [-8.53, 13.14, 26.84], [-8.31, 10.28, 49.02], [-7.28, 7.87, 48.08], [-4.75, 8.59, 46.94], [-9.04, 8.38, 44.97], [-6.09, 9.9, 43.94], [-5.51, 6.65, 42.88], [-8.0, 10.39, 41.01], [-7.07, 7.92, 39.98], [-4.53, 8.64, 38.92], [-8.98, 8.4, 37.05], [-6.09, 9.9, 36.02], [-5.51, 6.65, 34.96], [-8.0, 10.39, 33.09], [-7.07, 7.92, 32.06], [-4.51, 8.66, 31.01], [-8.89, 8.16, 29.09], [-6.08, 9.74, 27.98], [-5.29, 6.35, 26.97], [-3.12, 7.63, 49.02], [-2.09, 5.23, 48.08], [0.44, 5.94, 46.94], [-3.85, 5.73, 44.97], [-0.9, 7.25, 43.94], [-0.31, 4.01, 42.88], [-2.81, 7.74, 41.01], [-1.87, 5.27, 39.98], [0.66, 5.99, 38.92], [-3.78, 5.75, 37.05], [-0.9, 7.25, 36.02], [-0.31, 4.01, 34.96], [-2.81, 7.74, 33.09], [-1.87, 5.27, 32.06], [0.67, 5.96, 31.0], [-3.6, 5.89, 29.15], [-0.69, 7.46, 27.94], [-0.1, 4.22, 27.12], [2.08, 4.98, 49.02], [-12.47, 10.52, 48.08], [-9.95, 11.23, 46.94], [1.35, 3.08, 44.97], [-11.29, 12.55, 43.94], [-10.7, 9.3, 42.88], [2.39, 5.09, 41.01], [-12.26, 10.56, 39.98], [-9.73, 11.29, 38.92], [1.41, 3.11, 37.05], [-11.29, 12.55, 36.02], [-10.7, 9.3, 34.96], [2.39, 5.09, 33.09], [-12.26, 10.56, 32.06], [-9.72, 11.22, 30.99], [-13.97, 10.95, 29.0], [-11.15, 12.38, 27.67], [-10.52, 9.08, 27.01]], "relaxed_positions_A": [[-9.74, 14.39, 6.98], [-11.69, 12.32, 7.11], [-11.69, 8.22, 7.28], [-9.74, 10.15, 7.19], [-11.69, 8.38, 9.93], [-9.74, 14.24, 9.92], [-9.74, 10.31, 9.92], [-7.79, 12.18, 10.02], [-9.74, 10.36, 12.69], [-11.69, 8.25, 12.78], [-11.69, 12.22, 12.78], [-9.74, 14.09, 12.86], [-11.69, 12.27, 15.47], [-9.74, 10.16, 15.56], [-9.74, 14.13, 15.56], [-7.79, 8.05, 15.64], [-9.74, 14.18, 18.26], [-11.69, 12.07, 18.34], [-11.69, 8.1, 18.34], [-9.74, 9.96, 18.42], [-11.68, 8.16, 21.04], [-9.74, 14.01, 21.13], [-9.74, 10.01, 21.13], [-7.79, 11.89, 21.18], [-9.74, 10.15, 23.82], [-11.68, 7.94, 23.92], [-11.72, 12.03, 23.8], [-9.76, 13.82, 23.99], [-9.74, 6.44, 6.98], [-7.79, 12.32, 7.11], [-7.79, 8.22, 7.28], [-5.84, 10.15, 7.19], [-7.79, 8.38, 9.93], [-9.74, 6.29, 9.92], [-5.84, 10.31, 9.92], [-7.79, 4.24, 10.02], [-5.84, 10.36, 12.69], [-7.79, 8.25, 12.78], [-7.79, 12.22, 12.78], [-9.74, 6.14, 12.86], [-7.79, 12.27, 15.47], [-5.84, 10.16, 15.56], [-9.74, 6.19, 15.56], [-3.9, 8.05, 15.64], [-9.74, 6.23, 18.26], [-7.79, 12.07, 18.34], [-7.79, 8.1, 18.34], [-5.84, 9.96, 18.42], [-7.8, 8.16, 21.04], [-9.74, 6.06, 21.17], [-5.85, 9.99, 21.14], [-7.8, 3.93, 21.17], [-5.84, 10.12, 23.85], [-7.82, 7.95, 23.96], [-7.78, 12.02, 23.8], [-9.74, 5.82, 24.07], [-5.84, 6.44, 6.98], [-7.79, 4.38, 7.11], [-3.9, 8.22, 7.28], [-1.95, 10.15, 7.19], [-3.9, 8.38, 9.93], [-5.84, 6.29, 9.92], [-1.95, 10.31, 9.92], [-3.9, 4.24, 10.02], [-1.95, 10.36, 12.69], [-3.9, 8.25, 12.78], [-7.79, 4.28, 12.78], [-5.84, 6.14, 12.86], [-7.79, 4.32, 15.47], [-1.95, 10.16, 15.56], [-5.84, 6.19, 15.56], [0.0, 8.05, 15.64], [-5.84, 6.23, 18.26], [-7.79, 4.13, 18.34], [-3.9, 8.1, 18.34], [-1.95, 9.96, 18.42], [-3.89, 8.16, 21.05], [-5.85, 6.06, 21.1], [-1.94, 10.0, 21.13], [-3.88, 3.94, 21.17], [-1.91, 10.14, 23.82], [-3.86, 7.96, 23.97], [-7.8, 4.07, 23.78], [-5.87, 5.86, 23.88], [1.95, 6.44, 6.98], [0.0, 4.38, 7.11], [0.0, 0.28, 7.28], [-13.64, 10.15, 7.19], [0.0, 0.43, 9.93], [1.95, 6.29, 9.92], [-13.64, 10.31, 9.92], [-11.69, 12.18, 10.02], [-13.64, 10.36, 12.69], [0.0, 0.3, 12.78], [0.0, 4.28, 12.78], [1.95, 6.14, 12.86], [0.0, 4.32, 15.47], [-13.64, 10.16, 15.56], [1.95, 6.19, 15.56], [-11.69, 8.05, 15.64], [1.95, 6.23, 18.26], [0.0, 4.13, 18.34], [0.0, 0.15, 18.34], [-13.64, 9.96, 18.42], [0.0, 0.2, 21.05], [1.94, 6.05, 21.16], [-13.64, 10.0, 21.15], [-11.69, 11.89, 21.18], [-13.61, 10.11, 23.86], [-0.02, 0.0, 23.96], [0.01, 4.03, 23.81], [1.93, 5.81, 24.0], [-1.95, 6.44, 6.98], [-3.89, 4.38, 7.11], [0.0, 8.22, 7.28], [-1.95, 2.21, 7.19], [0.0, 8.38, 9.93], [-1.95, 6.29, 9.92], [-1.95, 2.36, 9.92], [-0.0, 4.24, 10.02], [-1.95, 2.41, 12.69], [0.0, 8.25, 12.78], [-3.9, 4.28, 12.78], [-1.95, 6.14, 12.86], [-3.9, 4.32, 15.47], [-1.95, 2.22, 15.56], [-1.95, 6.19, 15.56], [0.0, 0.11, 15.64], [-1.95, 6.23, 18.26], [-3.9, 4.13, 18.34], [0.0, 8.1, 18.34], [-1.95, 2.02, 18.42], [-0.01, 8.15, 21.04], [-1.94, 6.06, 21.19], [-1.95, 2.04, 21.14], [-0.01, 3.92, 21.18], [-1.97, 2.16, 23.83], [-0.02, 7.91, 23.95], [-3.89, 4.07, 23.78], [-1.95, 5.8, 24.14], [-10.22, 6.27, 48.91], [-5.29, 11.81, 47.97], [-6.66, 4.57, 46.83], [-7.05, 12.31, 44.86], [-8.0, 5.89, 43.83], [-3.52, 10.59, 42.77], [-9.91, 6.38, 40.9], [-5.08, 11.85, 39.87], [-6.44, 4.63, 38.81], [-6.99, 12.34, 36.94], [-8.0, 5.89, 35.92], [-3.52, 10.59, 34.86], [-9.91, 6.38, 32.99], [-5.08, 11.85, 31.96], [-6.42, 4.66, 30.93], [-6.96, 12.26, 28.97], [-7.92, 5.81, 27.96], [-3.6, 10.3, 26.82], [-5.02, 3.62, 48.91], [-0.1, 9.16, 47.97], [-1.47, 1.92, 46.83], [-1.86, 9.66, 44.86], [-2.8, 3.24, 43.83], [1.68, 7.94, 42.77], [-4.71, 3.73, 40.9], [0.12, 9.2, 39.87], [-1.24, 1.98, 38.81], [-1.79, 9.69, 36.94], [-2.8, 3.24, 35.92], [1.68, 7.94, 34.86], [-4.71, 3.73, 32.99], [0.12, 9.2, 31.96], [-1.22, 1.95, 30.9], [-1.73, 9.87, 28.91], [-2.73, 3.39, 27.96], [1.84, 8.13, 27.03], [0.17, 0.97, 48.91], [-10.49, 14.46, 47.97], [-11.85, 7.22, 46.83], [3.34, 7.02, 44.86], [-13.19, 8.54, 43.83], [-8.71, 13.24, 42.77], [0.48, 1.08, 40.9], [-10.27, 14.5, 39.87], [-11.63, 7.28, 38.81], [3.4, 7.04, 36.94], [-13.19, 8.54, 35.92], [-8.71, 13.24, 34.86], [0.48, 1.08, 32.99], [-10.27, 14.5, 31.96], [-11.63, 7.25, 30.9], [-12.08, 14.86, 28.88], [-13.14, 8.51, 27.9], [-8.53, 13.12, 26.78], [-8.27, 10.24, 48.91], [-7.24, 7.84, 47.97], [-4.71, 8.55, 46.83], [-9.0, 8.34, 44.86], [-6.05, 9.86, 43.83], [-5.46, 6.62, 42.77], [-7.96, 10.35, 40.9], [-7.03, 7.88, 39.87], [-4.49, 8.6, 38.81], [-8.94, 8.36, 36.94], [-6.05, 9.86, 35.92], [-5.46, 6.62, 34.86], [-7.96, 10.35, 32.99], [-7.03, 7.88, 31.96], [-4.47, 8.63, 30.91], [-8.88, 8.24, 29.08], [-6.09, 9.77, 28.0], [-5.35, 6.38, 26.98], [-3.08, 7.59, 48.91], [-2.04, 5.19, 47.97], [0.48, 5.9, 46.83], [-3.8, 5.69, 44.86], [-0.86, 7.22, 43.83], [-0.27, 3.97, 42.77], [-2.77, 7.7, 40.9], [-1.83, 5.23, 39.87], [0.7, 5.95, 38.81], [-3.74, 5.72, 36.94], [-0.86, 7.22, 35.92], [-0.27, 3.97, 34.86], [-2.77, 7.7, 32.99], [-1.83, 5.23, 31.96], [0.72, 5.95, 30.91], [-3.62, 5.85, 29.12], [-0.74, 7.4, 27.93], [-0.16, 4.16, 27.04], [2.12, 4.95, 48.91], [-12.43, 10.48, 47.97], [-9.91, 11.2, 46.83], [1.39, 3.04, 44.86], [-11.25, 12.51, 43.83], [-10.66, 9.26, 42.77], [2.43, 5.05, 40.9], [-12.22, 10.53, 39.87], [-9.68, 11.25, 38.81], [1.45, 3.07, 36.94], [-11.25, 12.51, 35.92], [-10.66, 9.26, 34.86], [2.43, 5.05, 32.99], [-12.22, 10.53, 31.96], [-9.67, 11.21, 30.9], [-14.0, 10.98, 28.95], [-11.14, 12.4, 27.69], [-10.54, 9.11, 26.98]], "largest_force_eV_per_A": 0.033}, "run_times": ["structure search with the learned potential PET-MAD and D3 (248 atoms): 246 s on 16 vCPUs (Intel Xeon).", "r²SCAN+rVV10 potentials and edges of a bulk crystal in our DFT code, 2 runs (3 to 4 atoms): 4 to 8 s each on 16 vCPUs (AMD EPYC, Intel Xeon).", "HSE06 band edges of a bulk crystal in our DFT code (4 atoms): 19 s on 16 vCPUs (AMD EPYC).", "HSE06 band edges of a bulk crystal in our DFT code (3 atoms): 7 s on 16 vCPUs (AMD EPYC).", "r²SCAN+rVV10 relaxation of a slab in our DFT code, 3 runs (108 to 248 atoms): 130 to 1,772 s each on 16 vCPUs (AMD EPYC).", "r²SCAN+rVV10 single point of a slab in our DFT code (248 atoms): 612 s on 60 vCPUs (Intel Xeon).", "r²SCAN+rVV10 single point of a slab in our DFT code, 2 runs (108 to 140 atoms): 72 to 171 s each on 16 vCPUs (AMD EPYC)."]}